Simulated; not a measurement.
{"formula": "Cs3NaSi4", "space_group": "Cmcm", "property": "orbital make-up of the electronic states", "method": {"name": "r²SCAN, with Löwdin's projections of the states", "program": "our DFT code", "known_error": "In our tests on 61 crystals, our DFT code and VASP agreed within 0.05 eV on a centre and 1 point on a share nine times in ten, but another choice of orbitals often changes a share by 10 to 60% of itself, and typically moves a centre by 0.1 eV, or by 0.3 for an early metal's d and 0.7 for a metal's p."}, "notes": ["Our DFT code projects the states on free atoms' orbitals, made orthogonal by Löwdin's method, and our own script averages over energy, so counts and shares are approximate.", "A shell's centre is the mean energy of the middle 80% of its filled states, over all its element's atoms, and its marks are the means around their 10% and 90% points. Its count includes its share of the bonds, so a formally empty shell has one too.", "Energies are from the valence-band top, and states are counted down to −17 eV. A shell may have gaps between its marks, so its centre is a mean and needn't be a level. Weight in a distant band can pull a mark far out, and the centre too.", "The shares of the highest filled and the lowest empty state are means over any states that are degenerate with them. Those within 0.3 eV can differ, since a flatter band nearby can outweigh that state.", "The empty d shell of Cs isn't projected on, so the other atoms' shares take in part of that weight.", "These states are calculated without spin–orbit coupling, which would split Cs 5p.", "The remaining notes are on the crystal's structure and ground state.", "The gap in r²SCAN is typically 20 to 30% too narrow, by our tests."], "caution": "Some of these results are doubtful; see the notes after them.", "structure": {"cell": {"a": 6.867, "b": 16.041, "c": 10.181}, "sites": [["Cs", "4c", 0, 0.2395, 0.25], ["Cs", "8f", 0, 0.3869, 0.5534], ["Na", "4a", 0, 0, 0], ["Si", "8f", 0, 0.1636, 0.6328], ["Si", "8g", 0.1805, 0.9428, 0.25]], "relaxed_in": "r²SCAN", "starting_structure": "a guess, made by putting other elements into another crystal's structure, and relaxing or resizing it with learned potentials"}, "values": {"filled_shells": {"Cs 5p": {"electrons_per_atom": 5.9, "centre_eV": -9.57, "lower_mark_eV": -10.1, "upper_mark_eV": -9.1}, "Si 3p": {"electrons_per_atom": 3.1, "centre_eV": -1.54, "lower_mark_eV": -6.7, "upper_mark_eV": -0.2}}, "shares_within_0.3_eV_of_the_valence_band_top_percent": {"Si 3p": 92, "the rest": 8}, "shares_within_0.3_eV_of_the_conduction_band_bottom_percent": {"Si 3p": 55, "the rest": 45}, "shares_of_the_highest_filled_state_percent": {"Si 3p": 93, "the rest": 7}, "shares_of_the_lowest_empty_state_percent": {"Si 3p": 55, "the rest": 45}}, "ground_state": {"method": "r²SCAN", "program": "our DFT code", "energy_above_hull_meV_per_atom": 10, "magnetic_order": "none"}, "notes_on_the_results": {"notes": ["The highest energy at which Cs 5p holds most of the states is −9.05 eV, and the next band begins 3.50 eV above that.", "The rest of the states lies in shells that aren't named, such as most elements' outer s, or in no orbital, as between the atoms. At the conduction-band bottom it is so large that the named shells are a poor description. Most metals' empty p shells aren't projected on, so their neighbours' counts and shares take in part of that weight."]}, "run_times": {"this_property": ["Our DFT code, r²SCAN single point with density of states (16 atoms, 48 k-points, 486-point k-mesh for the density of states): 41 s on 16 vCPUs (Intel Xeon)."]}}